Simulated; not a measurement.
{"formula": "Fr5TlCl6", "space_group": "C2/m", "property": "orbital make-up of the electronic states", "method": {"name": "r²SCAN+rVV10, with Löwdin's projections of the states", "program": "our DFT code", "known_error": "In our tests on 61 crystals, our DFT code and VASP agreed within 0.05 eV on a centre and 1 point on a share nine times in ten, but another choice of orbitals often changes a share by 10 to 60% of itself, and typically moves a centre by 0.1 eV, or by 0.3 for an early metal's d and 0.7 for a metal's p."}, "notes": ["Our DFT code projects the states on free atoms' orbitals, made orthogonal by Löwdin's method, and our own script averages over energy, so counts and shares are approximate.", "A shell's centre is the mean energy of the middle 80% of its filled states, over all its element's atoms, and its marks are the means around their 10% and 90% points. Its count includes its share of the bonds, so a formally empty shell has one too.", "Energies are from the valence-band top, and states are counted down to −17 eV. A shell may have gaps between its marks, so its centre is a mean and needn't be a level. Weight in a distant band can pull a mark far out, and the centre too.", "The shares of the highest filled and the lowest empty state are means over any states that are degenerate with them. Those within 0.3 eV can differ, since a flatter band nearby can outweigh that state.", "These states are calculated without spin–orbit coupling, which would split Tl 6p.", "The remaining notes are on the crystal's structure and ground state.", "Nearly all the compounds of Fr from which the hull is built are copies of like elements' compounds, so a missing competing phase is likelier than usual.", "Without spin–orbit coupling, the gap in r²SCAN+rVV10 of a halide of Tl or Pb is typically about 10% too narrow.", "With spin–orbit coupling a gap in r²SCAN+rVV10 is usually too narrow, so it needn't be nearer the real one than the gap without."], "caution": "Some of these results are doubtful; see the notes after them.", "structure": {"cell": {"a": 8.52, "b": 14.722, "c": 8.487, "beta": 109.55}, "sites": [["Fr", "2a", 0, 0, 0], ["Fr", "4g", 0, 0.328, 0], ["Fr", "4h", 0, 0.1648, 0.5], ["Tl", "2d", 0, 0.5, 0.5], ["Cl", "4i", 0.2687, 0, 0.7446], ["Cl", "8j", 0.2351, 0.3431, 0.7368]], "relaxed_in": "r²SCAN+rVV10", "starting_structure": "a guess, made by putting other elements into another crystal's structure, with its cell estimated from like compounds, by learned potentials and a fit to DFT's volumes"}, "values": {"filled_shells": {"Tl 6s": {"electrons_per_atom": 2.0, "centre_eV": -2.87, "lower_mark_eV": -3.6, "upper_mark_eV": 0.0}, "Tl 6p": {"electrons_per_atom": 0.7, "centre_eV": null, "lower_mark_eV": null, "upper_mark_eV": -1.0}, "Cl 3p": {"electrons_per_atom": 5.7, "centre_eV": -0.97, "lower_mark_eV": -1.8, "upper_mark_eV": -0.6}}, "shares_within_0.3_eV_of_the_valence_band_top_percent": {"Cl 3p": 72, "Tl 6s": 25, "the rest": 4}, "shares_within_0.3_eV_of_the_conduction_band_bottom_percent": {"Tl 6p": 27, "Cl 3p": 6, "Tl 6s": 2, "the rest": 66}, "shares_of_the_highest_filled_state_percent": {"Cl 3p": 73, "Tl 6s": 24, "the rest": 3}, "shares_of_the_lowest_empty_state_percent": {"Tl 6s": 5, "Cl 3p": 3, "the rest": 92}}, "ground_state": {"method": "r²SCAN+rVV10", "program": "our DFT code", "energy_above_hull_meV_per_atom": 54, "magnetic_order": "none"}, "notes_on_the_results": {"notes": ["Part of Tl 6p lies far down, among the s bands, which pull its lower mark down to −13.3 eV, and can pull its centre too, which comes out at −3.35 eV, so neither is given as a value.", "The rest of the states lies in shells that aren't named, such as most elements' outer s, or in no orbital, as between the atoms. At the conduction-band bottom it is so large that the named shells are a poor description. Most metals' empty p shells aren't projected on, so their neighbours' counts and shares take in part of that weight."]}, "run_times": {"this_property": ["Our DFT code, r²SCAN+rVV10 single point with density of states (12 atoms, 4×4×4 k-mesh, 448-point k-mesh for the density of states): 74 s on 16 vCPUs (Intel Xeon)."]}}